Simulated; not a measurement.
{"formula": "La8In3Sn", "space_group": "Pmmn", "property": "magnetic ground state among collinear orders", "method": {"name": "r²SCAN", "program": "dft", "known_error": "On metals with no moment on V to Ni or in an f shell in our tests, it told rightly whether a magnet has a net moment or is an antiferromagnet in 4 of 7, gave moments to 7 of 18 that have no magnetic order, and made weak magnets' moments several times too large. Its competing phases and elements may have used any of our builds. Put on one zero, their energies agreed within 0.13 meV per atom in nine of ten, but about one magnetic run in fifty ended in another state."}, "notes": ["The moments are spins alone, and a site's is that within a sphere whose radius is about 0.4 of its atom's shortest bond.", "A label such as La9 counts that element's sites, in the structure's order.", "The values with spin–orbit coupling rest on a further run, with no atom moved and the spins started along c. All the others leave it out.", "The polarisation is averaged over about 0.1 eV.", "r²SCAN can give a metal moments that are too large, or that the real one lacks, and can choose the wrong order."], "caution": "Some of these results are doubtful; see the notes after them.", "structure": {"origin_choice": 2, "cell": {"a": 7.069, "b": 11.326, "c": 19.811}, "sites": [["La", "2a", 0.25, 0.25, 0.0779], ["La", "2a", 0.25, 0.25, 0.5784], ["La", "2b", 0.25, 0.75, 0.0898], ["La", "2b", 0.25, 0.75, 0.5911], ["La", "4c", 0, 0, 0], ["La", "4d", 0, 0, 0.5], ["La", "4e", 0.25, 0.5103, 0.8328], ["La", "4e", 0.25, 0.5117, 0.3327], ["La", "4f", 0.026, 0.25, 0.7509], ["La", "4f", 0.028, 0.25, 0.2497], ["In", "2a", 0.25, 0.25, 0.4121], ["In", "2b", 0.25, 0.75, 0.9235], ["In", "4e", 0.25, 0.0045, 0.1666], ["In", "4e", 0.25, 0.0051, 0.667], ["Sn", "2a", 0.25, 0.25, 0.9122], ["Sn", "2b", 0.25, 0.75, 0.4251]], "relaxed_in": "r²SCAN", "starting_structure": "a guess, made by putting other elements into another crystal's structure, and relaxing or resizing it with learned potentials"}, "values": {"magnetic_order": "ferromagnetic", "kind_of_order_is_decided_in_this_method": true, "net_moment_μB_per_formula_unit": 4.54, "magnetisation_T": 0.13, "site_moments_μB": {"La9": 0.32, "La3": 0.17, "La2": 0.24, "La1": 0.25, "La4": 0.16, "La10": 0.33, "La5": 0.49, "La6": 0.49, "La7": 0.2, "La8": 0.2, "In2": -0.07, "In1": -0.08, "In3": -0.07, "In4": -0.07, "Sn1": -0.07, "Sn2": -0.06}, "spin_polarisation_at_fermi_level_percent": 42, "with_spin_orbit": {"sizes_of_spin_moments_μB": {"La": {"from": 0.17, "to": 0.5}}, "net_spin_moment_μB_per_formula_unit": 4.6}, "without_it_on_the_same_k_points": {"sizes_of_spin_moments_μB": {"La": {"from": 0.17, "to": 0.5}}, "net_spin_moment_μB_per_formula_unit": 4.61}, "list_of_orders_from_another_structure_or_filling": [{"order": "parallel spins", "energy_meV_per_magnetic_atom": 0}, {"order": "spins opposed in all of the La–La pairs at 5.65 Å and none at 7.45 Å (0.2 to 0.5 μB on only 5/8 of the La)", "energy_meV_per_magnetic_atom": 18.4}, {"order": "spins opposed in 3/4 of the La–La pairs at 5.65 Å and none at 7.45 Å (0.4 μB on only 5/8 of the La)", "energy_meV_per_magnetic_atom": 23}, {"order": "spins opposed in half of the La–La pairs at 5.65 Å (0.4 μB on only half of the La)", "energy_meV_per_magnetic_atom": 31}]}, "ground_state": {"method": "r²SCAN", "program": "dft", "energy_above_hull_meV_per_atom": 2}, "notes_on_the_results": {"notes": ["By their coarse meshes of k-points, the list's energies can be several meV off.", "The runs in the list of orders had another structure, spin state or filling of the orbitals than the ground state, so their energies don't measure the coupling of its spins.", "The crystal's relaxation began in space group Cmc2_1 with 24 atoms in the primitive cell, and didn't keep that symmetry.", "This is the lowest state found from 63 collinear starts. The list's distances and energies, per magnetic atom, are from rougher runs with fewer k-points, on one structure from earlier in the search, far from the final one. With the two compared states relaxed and with the full k-points, the best other state (spins opposed in 3/4 of the pairs at 5.65 Å and none at 7.45 Å) lies 17.7 meV per magnetic atom higher. The list leaves out further states, from +31 up. The atoms that count as magnetic here are half of the La.", "Parallel spins gain 28 meV per magnetic atom by a distortion that changes the crystal's symmetry, to which an opposed order led, and the comparison allows for that."]}}